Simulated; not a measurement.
{"formula": "LiRu3O8", "space_group": "P2_1/c", "property": "effective masses", "method": {"name": "r²SCAN without spin–orbit coupling or phonons, as the bare bands' conductivity masses, averaged over each edge's carriers at 300 K", "program": "The DFT code and BoltzTraP2 26.3.1"}, "notes": ["A carrier's mass is the harmonic mean over directions.", "The distance to the next band is the least at one k-point, among the states within 0.1 eV of the edge.", "The moments are held in their order, which a real crystal may have lost at 300 K. Another order, even of nearly the same energy, can halve or double a heavy mass.", "The remaining notes are on the crystal's structure and ground state.", "r²SCAN can choose the wrong magnetic order, or give one to a crystal that really has none."], "caution": "Some of these results are doubtful; see the notes after them.", "values": {"electron_mass_mₑ": 7.3, "electron_masses_by_direction_mₑ": {"at 2° from c": 4.3, "along b": 10, "at 2° from the normal to the bc plane": 13}, "electron_density_of_states_mass_mₑ": 12, "effective_density_of_conduction_states_at_300_K_per_cm3": 1.1e+21, "distance_to_the_next_conduction_band_of_its_spin_eV": 0.0, "hole_mass_mₑ": 2.2, "hole_masses_by_direction_mₑ": {"along b": 1.4, "at 10° from c": 2.5, "at 10° from the normal to the bc plane": 3.4}, "hole_density_of_states_mass_mₑ": 4.0, "effective_density_of_valence_states_at_300_K_per_cm3": 2e+20, "distance_to_the_next_valence_band_of_its_spin_eV": 0.0}, "structure": {"cell": {"a": 5.505, "b": 4.58, "c": 10.088, "beta": 95.94}, "sites": [["Li", "2a", 0, 0, 0], ["Ru", "2d", 0.5, 0, 0.5], ["Ru", "4e", 0.2383, 0.0056, 0.7554], ["O", "4e", 0.0104, 0.2107, 0.1797], ["O", "4e", 0.2391, 0.6733, 0.0833], ["O", "4e", 0.2854, 0.2109, 0.9166], ["O", "4e", 0.487, 0.7087, 0.8293]], "relaxed_in": "r²SCAN", "starting_structure": "a guess, made by putting other elements into another crystal's structure, and relaxing or resizing it with learned potentials"}, "ground_state": {"method": "r²SCAN", "program": "dft", "energy_above_hull_meV_per_atom": 0, "magnetic_order": "antiferromagnetic"}, "notes_on_the_results": {"notes": ["The gap of these bands, 0.32 eV, is well under HSE06's, 1.42, but HSE06 can overstate the gaps of such compounds, so either may be the nearer.", "The real crystal may be a metal, without these band edges.", "The magnetic cell is twice as large as the crystal's primitive cell. That folds the bands, so the next band can be the same one, brought from another wavevector.", "The remaining notes are on the crystal's structure and ground state.", "Without a U, the gap in r²SCAN of a compound with moments on an open d shell can be several times too narrow.", "The ground state leaves out spin–orbit coupling, which is strong on Ru, and can change or remove the moments, and with them the order and any gap."], "on_the_method": {"known_error": "We have no test on magnets or on bands as narrow as its electrons', whose masses depend strongly on the functional, and whose real carriers often hop as small polarons."}}, "run_times": {"this_property": ["r²SCAN single point with band energies, 9 runs (48 atoms, 84 k-points, spin-polarised): from 89 s (bands at 2 k-points) to 9.0 min (bands at 251 k-points) on 16 vCPUs, summing to 39 min.", "BoltzTraP2, band interpolation and Boltzmann transport (48 atoms, 24 bands, 607 irreducible k-points): 30 s on 4 vCPUs (AMD EPYC).", "Together these used 10 vCPU-hours."]}}